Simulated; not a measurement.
{"series": "Adsorption of the compounds MH3 on hydroxylated monoclinic ZrO₂(-111), with 4.5 bridging OH per nm²", "what_changes": "the central atom M", "about": "These values are gathered from the members' own records, and the series may have further members that aren't given here. A pair of members is compared in the methods that have both. The methods disagree on it if two put it in opposite orders, each by more than any stated margin, and it's otherwise too close to tell if one is within that margin. Signs are counted likewise. A percentage is null where the mean size is within the margin. Agreement between methods doesn't show that they're right.", "quantities": [{"quantity": "adsorption energy, in eV", "methods_and_checks": ["Plane-wave PAW DFT, with one adsorbate in a periodic slab's cell. A learned potential proposed the poses, r²SCAN+rVV10 relaxed the best, and the other functionals took its lowest structure, which they relaxed again on metals and left as it was elsewhere, so another form may be lower in them. Each value is for the lowest structure found in which the adsorbate stays whole, counted from the clean slab and the free adsorbate, and is negative for binding. A member that reacted in every start, or in effect in its lowest structure, is missing. Reactions weren't searched for and no barrier was calculated, so a member with no remark on a lower product may be only metastable too. Members can also differ in their cell, as each one's coverage shows, and unlike surfaces in their slab's thickness and in how fully they're ended."], "members": [{"member": "BH3", "note": "0.8 per nm²; B bonded to the surface's O at 1.49 Å, with 1 Zr–O bond of the slab opened; counted from the monomer, though its vapour can be largely dimers; its class is unchecked against measurements", "r²SCAN+rVV10": -2.23, "rev-vdW-DF2": -2.02, "RPBE-D3": -1.87, "HSE06-D3": -2.33, "ωB97M-V": -2.16}, {"member": "PH3", "note": "0.8 per nm²; P bonded to the surface's Zr at 2.95 Å; its class is unchecked against measurements", "r²SCAN+rVV10": -0.6, "rev-vdW-DF2": -0.53, "RPBE-D3": -0.51, "HSE06-D3": -0.72, "ωB97M-V": -0.62}, {"member": "AsH3", "note": "0.8 per nm²; As bonded to the surface's Zr at 3.09 Å; its class is unchecked against measurements", "r²SCAN+rVV10": -0.53, "rev-vdW-DF2": -0.44, "RPBE-D3": -0.47, "HSE06-D3": -0.68, "ωB97M-V": -0.57}], "agreement": {"margin": 0.05, "all methods": {"on_each_member's_sign": {"agree": 3, "disagree": 0}, "on_each_pair's_order": {"agree": 2, "disagree": 0, "too_close_to_tell": 1}}, "rev-vdW-DF2 against r²SCAN+rVV10": {"on_each_member's_sign": {"agree": 3, "disagree": 0}, "on_each_pair's_order": {"agree": 3, "disagree": 0}, "mean_difference": 0.123, "mean_absolute_difference_as_percent_of_the_mean_size": 11.0, "mean_absolute_difference_in_changes_between_members_as_percent_of_their_mean_size": 8.2}, "RPBE-D3 against r²SCAN+rVV10": {"on_each_member's_sign": {"agree": 3, "disagree": 0}, "on_each_pair's_order": {"agree": 2, "disagree": 0, "too_close_to_tell": 1}, "mean_difference": 0.17, "mean_absolute_difference_as_percent_of_the_mean_size": 15.2, "mean_absolute_difference_in_changes_between_members_as_percent_of_their_mean_size": 17.6}, "HSE06-D3 against r²SCAN+rVV10": {"on_each_member's_sign": {"agree": 3, "disagree": 0}, "on_each_pair's_order": {"agree": 2, "disagree": 0, "too_close_to_tell": 1}, "mean_difference": -0.123, "mean_absolute_difference_as_percent_of_the_mean_size": 11.0, "mean_absolute_difference_in_changes_between_members_as_percent_of_their_mean_size": 2.9}, "ωB97M-V against r²SCAN+rVV10": {"on_each_member's_sign": {"agree": 3, "disagree": 0}, "on_each_pair's_order": {"agree": 2, "disagree": 0, "too_close_to_tell": 1}, "mean_difference": 0.00333, "mean_absolute_difference_as_percent_of_the_mean_size": 3.9, "mean_absolute_difference_in_changes_between_members_as_percent_of_their_mean_size": 6.5}}}]}